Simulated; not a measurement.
{"material": "F-43m BeTe(100) on I4/mmm Ba₂ZrS₄(001)", "family": "junctions of semiconductors and insulators", "design": {"substrate": "Ba2ZrS4", "film": "BeTe", "fit": 1}, "method": "One abrupt interface between two stoichiometric slabs in vacuum, at 0 K, with the film strained to the substrate. Indices are on the axes of each space group's standard setting. Each crystal was relaxed beforehand in r²SCAN+rVV10 in VASP. The learned potential PET-MAD ranked its faces and endings, and with D3 chose the arrangement, and but for magnetic metals and some other magnets set the film's thinning and inner displacements and each slab's far face, which DFT holds as they are. r²SCAN+rVV10 in our DFT code (PAW, 480 eV, dipole correction) relaxed up to 6 Å on each side of the interface, and the same atoms of each slab alone, for up to three pairs of endings. The values are those of the pair with the highest work of separation less the cost of its two cuts, which is the potential's less what the bare slabs gain in DFT. Band edges are those of the unstrained bulk crystals in HSE06, plus any spin–orbit shift from r²SCAN in VASP, lined up by the atoms' potentials in each slab's middle, and followed to the interface along any field there.", "check_against_measurements": {"summary": "The valence offsets were compared with published measurements on 103 pairs, whatever face was measured, and the conduction offsets on 40, many of them derived from measured gaps. They were 0.91 and 0.93 eV off (root mean square). Half of the valence offsets were within 0.38 eV, but 19 missed by over 1 eV, and the worst by 3.9 eV. Sorted afterwards, those with a face that is said to be made neutral by a partly filled plane, or with a warning of a field, did no better than predicting no change, and those with a gap of over 6 eV were about 1.2 eV off. The work and the dipole are unchecked. About a fifth of the library was added after this comparison: most of its magnets, ordered alloys and semimetals, every crystal of over 24 atoms, and those with Pr, Nd or a noble gas.", "properties": {"valence offset": {"bar": "missed, with a mean error in a change of 0.92 eV, against a bar of 0.35 and 1.76 for predicting no change", "least_change_taken_as_resolved": "0.95 eV"}, "conduction offset": {"bar": "missed, with a mean error in a change of 0.70 eV, against a bar of 0.35 and 1.42 for predicting no change", "least_change_taken_as_resolved": "0.95 eV"}}}, "known_limit": "Our DFT code often warns that a k-mesh, which is shifted off Γ, lacks the crystal's symmetry. For 107 bulk crystals with that warning, the HSE06 gaps were within 0.1 eV of VASP's. Its effect on the slabs is untested.", "warnings": ["Nothing tests how far the two crystals would react in time, or whether this interface could be grown. Other faces, endings or oxygen contents can give very different values."], "caution": "Some of these results are doubtful; see the notes after them.", "substrate": {"formula": "Ba2ZrS4", "space_group": "I4/mmm", "lattice_lengths_A": [4.958, 4.958, 15.764], "face": "(001)", "cells_in_the_ending": 1, "outer_planes_before_relaxing": "S, Ba at 0.3 Å, ZrS₂ at 2.6 Å", "on_the_relaxed_bare_face": "each element's outermost atom lies at a depth of 0.0 Å for S, 0.4 Å for Ba and 2.5 Å for Zr", "hse06_gap_eV": 1.36, "r2scan_rvv10_gap_without_spin_orbit_coupling_eV": 0.9, "spin_orbit_coupling_included": true, "bare_ionisation_energy_eV": 4.93, "bare_electron_affinity_eV": 3.57}, "film": {"formula": "BeTe", "space_group": "F-43m", "lattice_lengths_A": [5.645, 5.645, 5.645], "face": "(100)", "cells_in_the_ending": 2, "outer_planes_before_relaxing": "Be, Te₂ at 1.4 Å, Be₂ at 2.8 Å", "on_the_relaxed_bare_face": "each element's outermost atom lies at a depth of 0.0 Å for Te and 0.6 Å for Be", "note": "The lattice lengths are the unstrained crystal's, and the bare levels the strained film's.", "hse06_gap_eV": 2.38, "r2scan_rvv10_gap_without_spin_orbit_coupling_eV": 2.3, "spin_orbit_coupling_included": true, "bare_ionisation_energy_eV": 5.77, "bare_electron_affinity_eV": 3.39}, "fit": "8 cells of BeTe(100) on 5 of Ba₂ZrS₄(001), with [001] along [2-10], in 122.9 Å² and 217 atoms; the film is strained by −1.8% and −1.8% in the plane and +1.6% along its normal", "values": {"valence_offset_eV": 1.89, "conduction_offset_eV": 2.91, "work_of_separation_J_per_m2": 0.82, "shortest_distance_across_A": 2.0, "interface_dipole_eV": 2.72, "alignment": "a broken gap (type III), with the lower conduction edge in Ba₂ZrS₄ and the higher valence edge in BeTe"}, "standard_errors": {"valence_offset_eV": 0.2, "conduction_offset_eV": 0.2, "interface_dipole_eV": 0.2}, "definitions": {"valence_offset_eV": "The film's valence edge less the substrate's.", "conduction_offset_eV": "The film's conduction edge less the substrate's.", "work_of_separation_J_per_m2": "The energy to part the interface into two relaxed slabs, with the film still strained.", "shortest_distance_across_A": "The shortest distance between an atom of the substrate and one of the film.", "interface_dipole_eV": "How far joining raises the film's levels against the substrate's, from where a common vacuum level puts them.", "standard_errors": "Rough allowances for tied endings, a field in a slab, charge in r²SCAN's bands or a semimetal's gap on the k-mesh. They aren't statistical, and leave out the method's own error."}, "search": ["the learned potential PET-MAD, with D3's dispersion, relaxed 32 placings of 2 pairs of endings, and has a work of separation of 0.88 J/m² for this one", "Ba₂ZrS₄ ends, before relaxing and in one cell of its face, in S, Ba at 0.3 Å, ZrS₂ at 2.6 Å", "BeTe(100) is made neutral by a partly filled outer plane, and ends, before relaxing and in 2 cells of its face, in Be, Te₂ at 1.4 Å, Be₂ at 2.8 Å"], "other_endings": ["in the same DFT with BeTe ending in Te, Be₂ at 1.4 Å, Te₂ at 2.8 Å, which ranks 0.66 J/m² behind: valence offset −1.02 eV, conduction offset +0.01 eV, dipole +0.41 eV and work of separation 0.20 J/m², with a bare ionisation energy of 6.35 eV for BeTe and Te–S nearest across (its joined cell's furthest atom, of Be, moved 0.61 Å)"], "bonding": "shortest distance across 2.00 Å (Be–S, the film's atom first); contacts within 1.17 times their covalent radii and 0.7 Å of both atoms' shortest: Be–S 3.3 per nm² at 2.00–2.01 Å, Te–Ba 6.5 per nm² at 3.46–3.99 Å", "structure": {"cell_A": [[4.958, 9.917, 0.0], [-9.917, 4.958, 0.0], [0.0, 0.0, 56.0]], "symbols": "S Ba Zr S S Ba S S Ba Zr S S Ba S S Ba Zr S S Ba S S Ba Zr S S Ba S S Ba Zr S S Ba S S Ba Zr S S Ba S S Ba Zr S S Ba S S Ba Zr S S Ba S S Ba Zr S S Ba S S Ba Zr S S Ba S S Ba Zr S S Ba S S Ba Zr S S Ba S S Ba Zr S S Ba S S Ba Zr S S Ba S S Ba Zr S S Ba S Be Te Te Be Be Te Te Be Be Te Te Be Be Te Te Be Be Te Te Be Be Te Te Be Be Te Te Be Be Te Te Be Be Te Te Be Be Te Te Be Be Te Te Be Be Te Te Be Be Te Te Be Be Te Te Be Be Te Te Be Be Te Te Be Be Te Te Be Be Te Te Be Be Te Te Be Be Te Te Be Be Te Te Be Be Te Te Be Be Te Te Be Be Te Te Be Be Te Te Be Be Te Te Be Be Te Te Be Be Te Te Be", "substrate_atoms": 105, "positions_from_the_learned_potential_A": [[-0.01, 9.91, 7.43], [-2.47, 7.44, 7.87], [0.0, 9.91, 9.97], [-2.48, 9.91, 10.01], [0.01, 7.44, 10.01], [-2.48, 7.44, 12.24], [-4.96, 4.96, 12.59], [-2.48, 7.44, 15.31], [-4.96, 4.96, 15.65], [-2.48, 7.44, 17.89], [-0.0, 7.44, 17.89], [-2.48, 9.92, 17.89], [-0.0, 9.92, 20.12], [-2.48, 7.44, 20.47], [-0.0, 9.92, 23.19], [-2.48, 7.44, 23.53], [-4.96, 5.0, 25.71], [-2.51, 4.92, 25.94], [-4.91, 7.49, 25.73], [-2.48, 7.44, 28.18], [-5.17, 5.5, 28.35], [-4.96, 4.95, 7.43], [-2.47, 12.39, 7.87], [-4.96, 4.96, 9.97], [-7.44, 4.96, 10.01], [-4.95, 2.48, 10.01], [-2.48, 12.4, 12.24], [-4.96, 9.92, 12.59], [-2.48, 12.4, 15.31], [-4.96, 9.92, 15.65], [-2.48, 12.4, 17.89], [-0.0, 12.4, 17.89], [-7.44, 4.96, 17.89], [-4.96, 4.96, 20.12], [-2.48, 12.4, 20.47], [-4.96, 4.96, 23.19], [-2.48, 12.4, 23.53], [-4.92, 9.94, 25.7], [-2.45, 9.95, 25.94], [-4.92, 12.39, 25.64], [-2.5, 12.79, 28.18], [-4.9, 10.22, 28.39], [-4.96, 9.91, 7.43], [-7.43, 7.44, 7.87], [-4.96, 9.91, 9.97], [-7.44, 9.91, 10.01], [-4.95, 7.44, 10.01], [-7.44, 7.44, 12.24], [-9.92, 4.96, 12.59], [-7.44, 7.44, 15.31], [-9.92, 4.96, 15.65], [-7.44, 7.44, 17.89], [-4.96, 7.44, 17.89], [2.48, 4.96, 17.89], [-4.96, 9.92, 20.12], [-7.44, 7.44, 20.47], [-4.96, 9.92, 23.19], [-7.44, 7.44, 23.53], [4.96, 9.91, 25.71], [-7.42, 4.96, 25.72], [-0.04, 2.48, 25.65], [-7.68, 7.47, 27.89], [4.95, 9.9, 28.18], [4.95, 9.91, 7.43], [2.49, 7.44, 7.87], [-4.96, 14.87, 9.97], [2.48, 9.91, 10.01], [-4.95, 12.39, 10.01], [2.48, 7.44, 12.24], [0.0, 4.96, 12.59], [2.48, 7.44, 15.31], [0.0, 4.96, 15.65], [2.48, 7.44, 17.89], [-4.96, 12.4, 17.89], [2.48, 9.92, 17.89], [4.96, 9.92, 20.12], [2.48, 7.44, 20.47], [4.96, 9.92, 23.19], [2.48, 7.44, 23.53], [-0.04, 4.93, 25.7], [-7.44, 9.91, 25.83], [-0.03, 7.39, 25.73], [2.7, 7.39, 27.87], [-0.03, 4.69, 28.39], [-0.01, 4.95, 7.43], [-2.47, 2.48, 7.87], [0.0, 4.96, 9.97], [-2.48, 4.96, 10.01], [0.01, 2.48, 10.01], [-2.48, 2.48, 12.24], [0.0, 9.92, 12.59], [-2.48, 2.48, 15.31], [0.0, 9.92, 15.65], [-2.48, 2.48, 17.89], [-0.0, 2.48, 17.89], [-2.48, 4.96, 17.89], [-0.0, 4.96, 20.12], [-2.48, 2.48, 20.47], [-0.0, 4.96, 23.19], [-2.48, 2.48, 23.53], [0.0, 9.87, 25.71], [2.46, 9.92, 25.71], [-4.96, 2.48, 26.09], [-2.47, 2.08, 28.19], [0.21, 9.38, 28.36], [-0.11, 6.61, 47.81], [-1.98, 5.58, 48.56], [-0.47, 1.96, 48.57], [-2.53, 7.47, 47.12], [-1.17, 3.79, 47.12], [0.64, 4.35, 45.57], [-3.06, 3.07, 45.63], [0.03, 6.2, 44.17], [-3.69, 4.96, 44.17], [-1.83, 5.58, 42.74], [-0.59, 1.86, 42.74], [-4.93, 2.48, 41.3], [-1.21, 3.72, 41.3], [0.65, 4.34, 39.87], [-3.07, 3.1, 39.87], [0.03, 6.2, 38.44], [-3.69, 4.96, 38.44], [-1.83, 5.58, 37.0], [-0.59, 1.86, 37.0], [-4.93, 2.48, 35.59], [-1.16, 3.74, 35.57], [0.67, 4.36, 34.09], [-3.03, 3.11, 34.23], [-2.32, 1.34, 32.76], [-3.75, 4.88, 32.76], [-2.0, 5.66, 31.28], [-0.49, 1.91, 31.19], [-0.64, 4.1, 30.2], [-2.58, 1.65, 47.81], [0.5, 10.54, 48.56], [2.01, 6.91, 48.57], [-5.01, 2.51, 47.12], [1.31, 8.75, 47.12], [3.12, 9.31, 45.57], [-0.58, 8.03, 45.63], [-2.45, 1.24, 44.17], [-1.21, 9.92, 44.17], [0.65, 10.54, 42.74], [1.89, 6.82, 42.74], [-2.45, 7.44, 41.3], [1.27, 8.68, 41.3], [3.13, 9.3, 39.87], [-0.59, 8.06, 39.87], [-2.45, 1.24, 38.44], [-1.21, 9.92, 38.44], [0.65, 10.54, 37.0], [1.89, 6.82, 37.0], [-2.45, 7.44, 35.56], [1.29, 8.69, 35.56], [3.15, 9.31, 34.13], [-0.58, 8.08, 34.16], [-0.07, 6.23, 32.66], [-1.16, 10.0, 32.76], [0.71, 10.82, 31.44], [1.76, 6.88, 31.16], [0.83, 8.9, 30.19], [-5.06, 9.09, 47.81], [-6.94, 8.06, 48.56], [-5.43, 4.44, 48.57], [2.43, 4.99, 47.12], [-6.12, 6.27, 47.12], [-4.32, 6.83, 45.57], [-8.02, 5.55, 45.63], [-4.93, 8.68, 44.17], [-8.65, 7.44, 44.17], [-6.79, 8.06, 42.74], [-5.55, 4.34, 42.74], [-9.89, 4.96, 41.3], [-6.17, 6.2, 41.3], [-4.31, 6.82, 39.87], [-8.03, 5.58, 39.87], [-4.93, 8.68, 38.44], [-8.65, 7.44, 38.44], [-6.79, 8.06, 37.0], [-5.55, 4.34, 37.0], [-9.89, 4.96, 35.57], [-6.19, 6.2, 35.56], [-4.32, 6.8, 34.16], [-8.06, 5.58, 34.14], [-2.6, 13.54, 32.77], [-8.56, 7.44, 32.64], [-6.67, 8.01, 31.16], [-5.63, 4.07, 31.45], [-5.75, 5.99, 30.2], [-7.54, 4.13, 47.81], [-4.46, 13.02, 48.56], [-2.95, 9.39, 48.57], [-0.05, 0.03, 47.12], [-3.64, 11.23, 47.12], [-1.84, 11.79, 45.57], [-5.54, 10.51, 45.63], [-7.41, 3.72, 44.17], [-6.17, 12.4, 44.17], [-4.31, 13.02, 42.74], [-3.07, 9.3, 42.74], [-7.41, 9.92, 41.3], [-3.69, 11.16, 41.3], [-1.83, 11.78, 39.87], [-5.55, 10.54, 39.87], [-7.41, 3.72, 38.44], [-6.17, 12.4, 38.44], [-4.31, 13.02, 37.0], [-3.07, 9.3, 37.0], [-7.41, 9.92, 35.55], [-3.75, 11.14, 35.57], [-1.87, 11.76, 34.23], [-5.58, 10.52, 34.09], [-4.84, 8.65, 32.66], [3.65, 7.45, 32.64], [-4.42, 12.98, 31.2], [-2.92, 9.22, 31.28], [-4.29, 10.78, 30.21]], "relaxed_positions_A": [[-0.01, 9.91, 7.43], [-2.47, 7.44, 7.87], [0.0, 9.91, 9.97], [-2.48, 9.91, 10.01], [0.01, 7.44, 10.01], [-2.48, 7.44, 12.24], [-4.96, 4.96, 12.59], [-2.48, 7.44, 15.31], [-4.96, 4.96, 15.65], [-2.48, 7.44, 17.89], [0.0, 7.44, 17.89], [-2.48, 9.92, 17.89], [0.0, 9.92, 20.12], [-2.48, 7.44, 20.47], [0.0, 9.92, 23.19], [-2.48, 7.44, 23.53], [-4.96, 5.0, 25.73], [-2.51, 4.92, 25.92], [-4.92, 7.49, 25.7], [-2.47, 7.44, 28.18], [-5.17, 5.48, 28.36], [-4.96, 4.95, 7.43], [-2.47, 12.39, 7.87], [-4.96, 4.96, 9.97], [-7.44, 4.96, 10.01], [-4.95, 2.48, 10.01], [-2.48, 12.4, 12.24], [-4.96, 9.92, 12.59], [-2.48, 12.4, 15.31], [-4.96, 9.92, 15.65], [-2.48, 12.4, 17.89], [0.0, 12.4, 17.89], [-7.44, 4.96, 17.89], [-4.96, 4.96, 20.12], [-2.48, 12.4, 20.47], [-4.96, 4.96, 23.19], [-2.48, 12.4, 23.53], [-4.92, 9.94, 25.72], [-2.45, 9.95, 25.92], [-4.92, 12.4, 25.63], [-2.52, 12.75, 28.16], [-4.91, 10.2, 28.4], [-4.96, 9.91, 7.43], [-7.43, 7.44, 7.87], [-4.96, 9.91, 9.97], [-7.44, 9.91, 10.01], [-4.95, 7.44, 10.01], [-7.44, 7.44, 12.24], [-9.92, 4.96, 12.59], [-7.44, 7.44, 15.31], [-9.92, 4.96, 15.65], [-7.44, 7.44, 17.89], [-4.96, 7.44, 17.89], [2.48, 4.96, 17.89], [-4.96, 9.92, 20.12], [-7.44, 7.44, 20.47], [-4.96, 9.92, 23.19], [-7.44, 7.44, 23.53], [4.96, 9.92, 25.72], [-7.42, 4.96, 25.72], [-0.04, 2.48, 25.64], [-7.66, 7.48, 27.89], [4.95, 9.91, 28.18], [4.95, 9.91, 7.43], [2.49, 7.44, 7.87], [-4.96, 14.87, 9.97], [2.48, 9.91, 10.01], [-4.95, 12.39, 10.01], [2.48, 7.44, 12.24], [0.0, 4.96, 12.59], [2.48, 7.44, 15.31], [0.0, 4.96, 15.65], [2.48, 7.44, 17.89], [-4.96, 12.4, 17.89], [2.48, 9.92, 17.89], [4.96, 9.92, 20.12], [2.48, 7.44, 20.47], [4.96, 9.92, 23.19], [2.48, 7.44, 23.53], [-0.04, 4.94, 25.72], [-7.44, 9.91, 25.83], [-0.03, 7.39, 25.7], [2.68, 7.38, 27.88], [-0.02, 4.7, 28.4], [-0.01, 4.95, 7.43], [-2.47, 2.48, 7.87], [0.0, 4.96, 9.97], [-2.48, 4.96, 10.01], [0.01, 2.48, 10.01], [-2.48, 2.48, 12.24], [0.0, 9.92, 12.59], [-2.48, 2.48, 15.31], [0.0, 9.92, 15.65], [-2.48, 2.48, 17.89], [0.0, 2.48, 17.89], [-2.48, 4.96, 17.89], [0.0, 4.96, 20.12], [-2.48, 2.48, 20.47], [0.0, 4.96, 23.19], [-2.48, 2.48, 23.53], [0.0, 9.88, 25.72], [2.46, 9.92, 25.71], [-4.96, 2.48, 26.08], [-2.45, 2.11, 28.18], [0.21, 9.39, 28.37], [-0.11, 6.61, 47.81], [-1.98, 5.59, 48.57], [-0.48, 1.96, 48.57], [-2.54, 7.47, 47.12], [-1.17, 3.79, 47.12], [0.64, 4.35, 45.58], [-3.06, 3.07, 45.64], [0.02, 6.2, 44.18], [-3.69, 4.96, 44.18], [-1.83, 5.58, 42.74], [-0.59, 1.86, 42.74], [-4.93, 2.48, 41.31], [-1.21, 3.72, 41.31], [0.64, 4.34, 39.88], [-3.07, 3.1, 39.88], [0.02, 6.2, 38.44], [-3.69, 4.96, 38.44], [-1.83, 5.58, 37.01], [-0.59, 1.86, 37.01], [-4.93, 2.48, 35.6], [-1.16, 3.74, 35.59], [0.67, 4.36, 34.09], [-3.03, 3.11, 34.24], [-2.31, 1.34, 32.78], [-3.74, 4.88, 32.78], [-2.01, 5.66, 31.28], [-0.48, 1.91, 31.19], [-0.62, 4.11, 30.23], [-2.59, 1.65, 47.81], [0.5, 10.54, 48.57], [2.0, 6.92, 48.57], [-5.01, 2.51, 47.12], [1.31, 8.75, 47.12], [3.12, 9.31, 45.58], [-0.59, 8.03, 45.64], [-2.45, 1.24, 44.18], [-1.21, 9.92, 44.18], [0.64, 10.54, 42.74], [1.88, 6.82, 42.74], [-2.45, 7.44, 41.31], [1.26, 8.68, 41.31], [3.12, 9.3, 39.88], [-0.59, 8.06, 39.88], [-2.45, 1.24, 38.44], [-1.21, 9.92, 38.44], [0.64, 10.54, 37.01], [1.88, 6.82, 37.01], [-2.45, 7.44, 35.58], [1.28, 8.69, 35.57], [3.15, 9.31, 34.14], [-0.59, 8.08, 34.16], [-0.07, 6.23, 32.68], [-1.17, 10.0, 32.78], [0.72, 10.81, 31.46], [1.76, 6.88, 31.17], [0.81, 8.89, 30.22], [-5.07, 9.09, 47.81], [-6.94, 8.06, 48.57], [-5.43, 4.44, 48.57], [2.42, 4.99, 47.12], [-6.13, 6.27, 47.12], [-4.32, 6.83, 45.58], [-8.02, 5.55, 45.64], [-4.93, 8.68, 44.18], [-8.65, 7.44, 44.18], [-6.79, 8.06, 42.74], [-5.55, 4.34, 42.74], [-9.89, 4.96, 41.31], [-6.17, 6.2, 41.31], [-4.31, 6.82, 39.88], [-8.03, 5.58, 39.88], [-4.93, 8.68, 38.44], [-8.65, 7.44, 38.44], [-6.79, 8.06, 37.01], [-5.55, 4.34, 37.01], [-9.89, 4.96, 35.58], [-6.19, 6.2, 35.57], [-4.32, 6.81, 34.16], [-8.06, 5.58, 34.14], [-2.6, 13.54, 32.78], [-8.55, 7.44, 32.66], [-6.67, 8.01, 31.17], [-5.63, 4.07, 31.47], [-5.74, 5.99, 30.22], [-7.55, 4.13, 47.81], [-4.46, 13.02, 48.57], [-2.96, 9.4, 48.57], [-0.06, 0.03, 47.12], [-3.65, 11.23, 47.12], [-1.84, 11.79, 45.58], [-5.54, 10.51, 45.64], [-7.41, 3.72, 44.18], [-6.17, 12.4, 44.18], [-4.31, 13.02, 42.74], [-3.07, 9.3, 42.74], [-7.41, 9.92, 41.31], [-3.69, 11.16, 41.31], [-1.83, 11.78, 39.88], [-5.55, 10.54, 39.88], [-7.41, 3.72, 38.44], [-6.17, 12.4, 38.44], [-4.31, 13.02, 37.01], [-3.07, 9.3, 37.01], [-7.41, 9.92, 35.56], [-3.75, 11.14, 35.59], [-1.88, 11.77, 34.24], [-5.58, 10.53, 34.09], [-4.84, 8.65, 32.68], [3.64, 7.45, 32.66], [-4.42, 12.98, 31.2], [-2.91, 9.23, 31.27], [-4.31, 10.78, 30.23]], "largest_force_eV_per_A": 0.031}, "notes_on_the_results": {"warnings": ["The slab of Ba₂ZrS₄ carries a field, by which its levels are put 0.26 eV lower at the interface than in its middle. The values are less sure for that.", "The slab of BeTe carries a field, by which its levels are put 0.21 eV higher at the interface than in its middle. The values are less sure for that.", "BeTe's bare levels, and so the dipole, are those of its partly filled plane, and may be far from a real surface's. So may the line-up, where the crystals hardly bond.", "In r²SCAN's narrower gaps the two crystals' bands overlap, so charge that passes between them may make the offsets too small.", "Alone, the slab of BeTe has rearranged, moving an atom of Be by 2.0 Å. Its bare levels are that slab's, and the work is measured against it."]}, "run_times": ["structure search with the learned potential PET-MAD and D3 (217 atoms): 309 s on 16 vCPUs (AMD EPYC).", "r²SCAN+rVV10 potentials and edges of a bulk crystal in our DFT code, 2 runs (2 to 7 atoms): 4 to 7 s each on 16 vCPUs (AMD EPYC).", "HSE06 band edges of a bulk crystal in our DFT code, 2 runs (2 to 7 atoms): 6 to 10 s each on 16 vCPUs (AMD EPYC, Intel Xeon).", "r²SCAN+rVV10 relaxation of a slab in our DFT code, 5 runs (105 to 217 atoms): 43 to 1,086 s each on 16 vCPUs (AMD EPYC, Intel Xeon).", "r²SCAN+rVV10 single point of a slab in our DFT code, 5 runs (105 to 217 atoms): 32 to 325 s each on 16 vCPUs (AMD EPYC, Intel Xeon)."]}